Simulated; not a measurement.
{"formula": "Pt2SnSe6", "space_group": "C2/m", "property": "Bader charges", "method": {"name": "r²SCAN+rVV10, with Bader's analysis of the density", "program": "our DFT code", "known_error": "In our tests on over 100 crystals, our DFT code's and VASP's mean charges of an element differed by 0.01 e in the median, and by about 0.3 e at most, in perchlorates, where our DFT code's match a calculation with all the electrons."}, "notes": ["Sites are numbered by element in the order of the structure's list, and are given only where an element's atoms differ by 0.05 e or more.", "A Bader charge is not an oxidation state: in a salt it's usually smaller, and in an alloy it also counts how the atoms share the space.", "Our own script averages the atoms' charges, and gives any maximum of the density on a bond between two like atoms of a non-metal or metalloid to those atoms.", "The values leave out spin–orbit coupling."], "caution": "The crystal's structure or ground state is in some doubt; see the notes after the results.", "values": {"mean_charges_e": {"Pt": 0.19, "Sn": 1.34, "Se": -0.28}, "charges_of_unlike_sites_e": {"Se1": -0.29, "Se2": -0.06, "Se3": -0.51}, "mean_basin_volumes_Å3": {"Pt": 17.6, "Sn": 16.7, "Se": 26.6}}, "structure": {"cell": {"a": 11.86, "b": 3.745, "c": 10.378, "beta": 113.6}, "sites": [["Pt", "4i", 0.3312, 0, 0.6642], ["Sn", "2a", 0, 0, 0], ["Se", "4i", 0.0136, 0, 0.2655], ["Se", "4i", 0.3229, 0, 0.4195], ["Se", "4i", 0.3217, 0, 0.9018]], "relaxed_in": "r²SCAN+rVV10", "starting_structure": "a guess, made by putting other elements into another crystal's structure, and relaxing or resizing it with learned potentials"}, "ground_state": {"method": "r²SCAN+rVV10", "program": "our DFT code", "energy_above_hull_meV_per_atom": 1, "magnetic_order": "none"}, "notes_on_the_results": {"notes": ["The remaining notes are on the crystal's structure and ground state.", "At its size, the gap in r²SCAN+rVV10 is typically 20 to 40% too narrow, by our tests, and can be under half the real one."]}, "run_times": {"this_property": ["Our DFT code, r²SCAN+rVV10 single point with Bader charges (9 atoms, 180 k-points): 34 s on 4 vCPUs (AMD EPYC)."]}}